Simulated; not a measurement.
{"subject": "Diffusion of Sn along the coincidence interface of Cu(111) with Ti(0001)", "series": ["Solutes and the host's own atoms diffusing along the coincidence interface of Cu(111) with Ti(0001), in which the moving element changes", "Diffusion of Sn along interfaces of Cu (fcc), in which the liner or cap changes"], "method": "Plane-wave PAW r²SCAN, at a cutoff of 450 eV, with no spin–orbit coupling, zero-point energy, tunnelling or entropy. The periodic cell has 120 sites and one defect, 8.8 Å from its images. Its size is fixed, as are the atoms at its second interface, 14.7 Å away through the Cu and 9.2 Å on the other side. The perfect crystal's cell has 108 sites, and meshes that are about as dense. A learned potential proposed the defect's forms and the hops between them, some of several atoms at once, from 4.5 Å into the Cu, where heights are negative, to 1.0 Å beyond the interface. The guest wasn't tried on the sites of the Ti or inside that, where it may lie lower. An optimiser of ours then relaxed on r²SCAN's forces the forms that might be lowest, and the forms and saddles of the lowest routes, aiming at 0.03 eV/Å, on 6 k-points and with a Gaussian smearing of 0.25 eV. Those runs had no spin. Hops in which atoms pass from site to site in a ring round the cell were left out. Each relaxed hop was traced from end to end, in steps that move no atom by more than about 1 Å, so a short one may have no points but its ends and its top. No frequencies were calculated. Each energy is a single point on 35 k-points, with a search for lower electronic states, extrapolated from a smearing of 0.15 eV. There the program solves a few k-points and interpolates to the rest, and the search's trials take a coarser mesh. The other methods are such single points on r²SCAN's deciding structures, on 35 k-points, scaled to their own volume of Cu: PBEsol (360 eV, lengths × 0.9964) and RPBE (360 eV, lengths × 1.0269). Lengths, charges and moments are r²SCAN's. A route is a chain of hops that carries Sn on without end, at least partly along the named direction, and its migration barrier is its highest point over that defect's lowest form. A guest and its vacancy or extra atom travel together, within about half the cell's width, so routes on which they part are left out. Each activation energy counts from the lowest state in its own cell, so where the interface binds the mover it can have a higher one than the crystal and still carry more. An activation energy adds the cost of forming that defect from the lowest state of Sn in the same cell, with the host's atoms taken from or given to the perfect crystal.", "known_errors": "In random cases without a gap, a second search, twice as hard and on another potential, changed the easiest direction's value by 0.03 eV on average (2% of the mean value), and by over 0.1 eV in 4 of 32, and the other direction's by 0.02 eV on average (1% of the mean value), and by over 0.1 eV in 3 of 32. In tests, mostly of metals' grain boundaries, a new search in a cell of about twice the area changed the easiest direction's value by 0.15 eV on average (8% of the mean value), and by over 0.1 eV in 7 of 12, and the other direction's by 0.13 eV on average (6% of the mean value), and by over 0.1 eV in 3 of 11. One ordered boundary or interface at 0 K isn't a real one, which is more disordered and has many routes.", "lab_check": "This sort missed its lab check, of activation energies along wires' interfaces. Differences between liners or caps were off by 0.39 eV, or 128% of their measured size. Real liners and caps are often amorphous, and ours are crystals.", "clean_interface": {"method": "r²SCAN", "surface_cells_of_wire_and_partner": [4, 3], "angle_between_their_shortest_lattice_vectors_deg": 30.0, "wire_strain_percent": 0, "partner_principal_strains_percent": [-0.6, -0.6], "wire_thickness_A": 14.7, "partner_thickness_A": 9.2, "wire_atoms_in_a_full_layer": 12, "wire_atoms_added_at_the_interface": 0, "wires_outer_layers": [{"atoms": 12, "spacing_from_the_partners_first_layer_A": 2.27}], "pairs_across_the_interface": {"Cu-Ti": {"shortest_A": 2.49, "within_3.5_A": {"pairs_per_nm2": 54.2, "mean_A": 2.88}}}, "work_of_separation_J_m2": 3.37, "work_of_parting_one_layer_within_the_wire_J_m2": 2.93, "found_by": "learned potentials' searches over translations and the number of the wire's atoms, with the lowest forms relaxed in r²SCAN. The orientation and termination were chosen, and the interface was kept sharp."}, "doubts": ["Some of these results are doubtful; see the notes after them."], "in_the_perfect_crystal": [{"defect": "Sn on a site", "searched": {"PET-MAD": {"starts": 5, "forms": 1}, "r²SCAN": {"forms": 1}}, "forms": [{"form": "A", "Sn": {"neighbours_A": {"Cu": [2.61, 2.61, 2.61, 2.61, 2.61, 2.62, 2.62, 2.62, 2.62, 2.62, 2.62, 2.62]}, "next_atom_beyond_those_A": 3.59, "Voronoi_volume_A3": 12.7, "from_the_nearest_Cu_site_A": 0.0, "Bader_charge_e": 0.35}, "over_the_lowest_form_eV": {"r²SCAN": 0.0}}], "lowest_form_over_the_lowest_state_of_Sn_here_eV": {"r²SCAN": 0.0, "PBEsol": 0.0, "RPBE": 0.0}}, {"defect": "Sn in place of Cu, with one Cu vacancy", "searched": {"PET-MAD": {"starts": 20, "forms": 6, "paths": 10}, "r²SCAN": {"forms": 2, "paths": 2, "further_tops_looked_at": 1}}, "forms": [{"form": "A", "Sn": {"neighbours_A": {"Cu": [2.56, 2.56, 2.56, 2.56, 2.61, 2.61, 2.68, 2.68, 2.68, 2.68, 2.74]}, "next_atom_beyond_those_A": 3.41, "Voronoi_volume_A3": 14.0, "from_the_nearest_Cu_site_A": 0.2, "Bader_charge_e": 0.36}, "emptiest_Cu_site_before_it_was_emptied": {"neighbours_A": {"Cu": [2.53, 2.53, 2.53, 2.53, 2.53, 2.53, 2.53, 2.53, 2.53, 2.53, 2.53, 2.53]}, "next_atom_beyond_those_A": 3.58, "Voronoi_volume_A3": 11.4}, "nearest_atom_to_that_site_now_A": 2.33, "Sn_to_that_A": 2.33, "over_the_lowest_form_eV": {"r²SCAN": 0.0}}, {"form": "B", "Sn": {"neighbours_A": {"Cu": [2.61, 2.61, 2.61, 2.61, 2.61, 2.62, 2.62, 2.62, 2.62, 2.63, 2.63, 2.63]}, "next_atom_beyond_those_A": 3.57, "Voronoi_volume_A3": 12.7, "from_the_nearest_Cu_site_A": 0.02, "Bader_charge_e": 0.35}, "emptiest_Cu_site_before_it_was_emptied": {"neighbours_A": {"Cu": [2.53, 2.53, 2.53, 2.53, 2.53, 2.53, 2.53, 2.53, 2.53, 2.53, 2.53, 2.53]}, "next_atom_beyond_those_A": 3.58, "Voronoi_volume_A3": 11.4}, "nearest_atom_to_that_site_now_A": 2.43, "Sn_to_that_A": 4.36, "over_the_lowest_form_eV": {"r²SCAN": 0.33}}], "lowest_form_over_the_lowest_state_of_Sn_here_eV": {"r²SCAN": 0.82, "PBEsol": 0.91, "RPBE": 0.72}, "main_hops": [{"hop": 1, "between_forms": ["A", "A"], "atoms_that_move_A": [["Sn", 2.13]], "Sn_at_the_top": {"neighbours_A": {"Cu": [2.45, 2.45, 2.45, 2.45, 2.79, 2.79, 2.79, 2.79]}, "next_atom_beyond_those_A": 3.32, "Voronoi_volume_A3": 15.6, "Bader_charge_e": 0.43}, "top_over_its_two_ends_eV": {"r²SCAN": [0.51, 0.51]}, "top_over_the_lowest_form_eV": {"r²SCAN": 0.51}}, {"hop": 2, "between_forms": ["A", "B"], "atoms_that_move_A": [["Cu", 2.42]], "Cu_at_the_top": {"neighbours_A": {"Cu": [2.33, 2.34, 2.35, 2.35]}, "next_atom_beyond_those_A": 2.73, "Voronoi_volume_A3": 14.5, "Bader_charge_e": 0.07}, "top_over_its_two_ends_eV": {"r²SCAN": [0.86, 0.52]}, "top_over_the_lowest_form_eV": {"r²SCAN": 0.86}}], "lowest_route_in_any_direction": {"hops_in_a_repeat": 7, "repeat_A": 2.53, "highest_hop": 2, "migration_barrier_eV": {"r²SCAN": 0.86, "PBEsol": 0.86, "RPBE": 0.73}}}, {"defect": "Sn as an interstitial, or on a site beside an interstitial Cu atom", "not_calculated": "The learned potential put this defect's forms, and any routes that it found, over 1 eV above another's."}], "at_the_interface": [{"defect": "Sn on a site", "searched": {"PET-MAD": {"starts": 20, "forms": 4}, "r²SCAN": {"forms": 3}}, "forms": [{"form": "A", "Sn": {"height_A": -1.09, "neighbours_A": {"Cu": [2.53, 2.53, 2.53, 2.66, 2.66, 2.66, 2.69, 2.69, 2.69], "Ti": [2.86, 2.86, 2.86]}, "next_atom_beyond_those_A": 3.63, "Voronoi_volume_A3": 13.6, "from_the_nearest_Cu_site_A": 0.02}, "over_the_lowest_form_eV": {"r²SCAN": 0.0}}], "lowest_form_over_the_lowest_state_of_Sn_here_eV": {"r²SCAN": 0.0, "PBEsol": 0.0, "RPBE": 0.0}}, {"defect": "Sn in place of Cu, with one Cu vacancy", "searched": {"PET-MAD": {"starts": 96, "forms": 52, "paths": 140}, "r²SCAN": {"forms": 9, "paths": 10, "further_tops_looked_at": 4}}, "forms": [{"form": "A", "Sn": {"height_A": -1.07, "neighbours_A": {"Cu": [2.57, 2.59, 2.59, 2.61, 2.62, 2.64, 2.78, 2.86], "Ti": [2.79, 2.8, 3.14, 3.17]}, "next_atom_beyond_those_A": 3.36, "Voronoi_volume_A3": 14.9, "from_the_nearest_Cu_site_A": 0.5, "moment_muB": 0.01}, "emptiest_Cu_site_before_it_was_emptied": {"height_A": -1.15, "neighbours_A": {"Cu": [2.42, 2.5, 2.53, 2.53, 2.54, 2.54, 2.54, 2.58, 2.64], "Ti": [2.49]}, "next_atom_beyond_those_A": 3.13, "Voronoi_volume_A3": 12.5}, "nearest_atom_to_that_site_now_A": 1.92, "Sn_to_that_A": 1.92, "over_the_lowest_form_eV": {"r²SCAN": 0.0}}, {"form": "B", "Sn": {"height_A": -1.05, "neighbours_A": {"Cu": [2.59, 2.59, 2.59, 2.6, 2.64, 2.7, 2.7, 2.75], "Ti": [2.75, 2.87, 3.1, 3.2]}, "next_atom_beyond_those_A": 3.52, "Voronoi_volume_A3": 14.7, "from_the_nearest_Cu_site_A": 0.41, "moment_muB": 0.01}, "emptiest_Cu_site_before_it_was_emptied": {"height_A": -1.15, "neighbours_A": {"Cu": [2.42, 2.5, 2.53, 2.53, 2.54, 2.54, 2.54, 2.58, 2.64], "Ti": [2.49]}, "next_atom_beyond_those_A": 3.13, "Voronoi_volume_A3": 12.5}, "nearest_atom_to_that_site_now_A": 1.89, "Sn_to_that_A": 2.3, "over_the_lowest_form_eV": {"r²SCAN": 0.04}}, {"form": "C", "Sn": {"height_A": -1.05, "neighbours_A": {"Cu": [2.59, 2.59, 2.6, 2.6, 2.62, 2.64, 2.76, 2.77], "Ti": [2.75, 2.87, 3.11, 3.19]}, "next_atom_beyond_those_A": 3.42, "Voronoi_volume_A3": 14.7, "from_the_nearest_Cu_site_A": 0.42, "moment_muB": 0.01}, "emptiest_Cu_site_before_it_was_emptied": {"height_A": -1.15, "neighbours_A": {"Cu": [2.42, 2.5, 2.53, 2.53, 2.54, 2.54, 2.54, 2.58, 2.64], "Ti": [2.49]}, "next_atom_beyond_those_A": 3.13, "Voronoi_volume_A3": 12.5}, "nearest_atom_to_that_site_now_A": 1.91, "Sn_to_that_A": 2.3, "over_the_lowest_form_eV": {"r²SCAN": 0.04}}, {"form": "D", "Sn": {"height_A": -1.11, "neighbours_A": {"Cu": [2.52, 2.57, 2.59, 2.65, 2.78, 2.82, 2.85, 2.94, 3.22], "Ti": [2.78, 2.94, 2.96]}, "next_atom_beyond_those_A": 3.69, "Voronoi_volume_A3": 16.1, "from_the_nearest_Cu_site_A": 0.45}, "emptiest_Cu_site_before_it_was_emptied": {"height_A": -1.08, "neighbours_A": {"Cu": [2.42, 2.42, 2.42, 2.59, 2.59, 2.59, 2.64, 2.64, 2.64], "Ti": [2.75, 2.75, 2.75]}, "next_atom_beyond_those_A": 3.63, "Voronoi_volume_A3": 12.3}, "nearest_atom_to_that_site_now_A": 1.97, "Sn_to_that_A": 1.97, "over_the_lowest_form_eV": {"r²SCAN": 0.58}}, {"form": "E", "Sn": {"height_A": -1.11, "neighbours_A": {"Cu": [2.55, 2.58, 2.64, 2.65, 2.65, 2.66, 2.66, 2.66, 2.87], "Ti": [2.65]}, "next_atom_beyond_those_A": 3.2, "Voronoi_volume_A3": 14.3, "from_the_nearest_Cu_site_A": 0.16}, "emptiest_Cu_site_before_it_was_emptied": {"height_A": -1.15, "neighbours_A": {"Cu": [2.42, 2.5, 2.53, 2.53, 2.54, 2.54, 2.54, 2.58, 2.64], "Ti": [2.49]}, "next_atom_beyond_those_A": 3.13, "Voronoi_volume_A3": 12.5}, "nearest_atom_to_that_site_now_A": 1.83, "Sn_to_that_A": 4.91, "over_the_lowest_form_eV": {"r²SCAN": 0.61}}, {"form": "F", "Sn": {"height_A": -1.16, "neighbours_A": {"Cu": [2.57, 2.57, 2.58, 2.59, 2.59, 2.59], "Ti": [2.82, 2.82, 2.83]}, "next_atom_beyond_those_A": 3.61, "Voronoi_volume_A3": 15.2, "from_the_nearest_Cu_site_A": 1.45}, "emptiest_Cu_site_before_it_was_emptied": {"height_A": -1.15, "neighbours_A": {"Cu": [2.42, 2.5, 2.53, 2.53, 2.54, 2.54, 2.54, 2.58, 2.64], "Ti": [2.49]}, "next_atom_beyond_those_A": 3.13, "Voronoi_volume_A3": 12.5}, "nearest_atom_to_that_site_now_A": 1.36, "Sn_to_that_A": 3.95, "host_atoms_well_off_their_sites": 7, "over_the_lowest_form_eV": {"r²SCAN": 0.63}}], "lowest_form_over_the_lowest_state_of_Sn_here_eV": {"r²SCAN": 0.22, "PBEsol": 0.32, "RPBE": 0.3}, "main_hops": [{"hop": 1, "between_forms": ["one that isn't listed", "E"], "atoms_that_move_A": [["Cu", 2.14], ["Cu", 1.34], ["Cu", 1.1]], "Cu_at_the_top": {"height_A": -1.08, "neighbours_A": {"Cu": [2.31, 2.35, 2.4, 2.64, 2.78], "Ti": [2.6, 2.62]}, "next_atom_beyond_those_A": 3.19, "Voronoi_volume_A3": 15.0}, "top_over_the_lowest_form_eV": {"r²SCAN": 0.84}}, {"hop": 2, "between_forms": ["E", "D"], "atoms_that_move_A": [["Cu", 2.27], ["Cu", 2.25]], "Cu_at_the_top": {"height_A": -0.99, "neighbours_A": {"Cu": [2.37, 2.43, 2.5, 2.61, 2.79, 2.9], "Sn": [2.59], "Ti": [2.63, 2.71]}, "next_atom_beyond_those_A": 3.01, "Voronoi_volume_A3": 14.1}, "top_over_its_two_ends_eV": {"r²SCAN": [0.28, 0.31]}, "top_over_the_lowest_form_eV": {"r²SCAN": 0.89}}, {"hop": 3, "between_forms": ["one that isn't listed", "C"], "atoms_that_move_A": [["Cu", 2.48]], "Cu_at_the_top": {"height_A": -1.11, "neighbours_A": {"Cu": [2.32, 2.34, 2.37, 2.66, 2.78], "Ti": [2.53, 2.68]}, "next_atom_beyond_those_A": 3.18, "Voronoi_volume_A3": 14.8}, "top_over_the_lowest_form_eV": {"r²SCAN": 0.89}}, {"hop": 4, "between_forms": ["F", "E"], "atoms_that_move_A": [["Sn", 1.44], ["Cu", 1.41], ["Cu", 1.23], ["Cu", 1.16], ["Cu", 0.97], ["Cu", 0.92], ["Cu", 0.91]], "Sn_at_the_top": {"height_A": -1.13, "neighbours_A": {"Cu": [2.51, 2.57, 2.58, 2.61, 2.7, 2.73, 2.89, 3.07, 3.13], "Ti": [2.69, 2.94]}, "next_atom_beyond_those_A": 3.22, "Voronoi_volume_A3": 15.1}, "top_over_its_two_ends_eV": {"r²SCAN": [0.28, 0.3]}, "top_over_the_lowest_form_eV": {"r²SCAN": 0.91}}], "lowest_route_along_[-101]": {"highest_hop": 4, "migration_barrier_eV": {"r²SCAN": 0.91, "PBEsol": 0.89, "RPBE": 0.7}}, "lowest_route_along_[1-21]": {"highest_hop": 4, "migration_barrier_eV": {"r²SCAN": 0.91, "PBEsol": 0.89, "RPBE": 0.7}}}, {"defect": "Sn as an interstitial, or on a site beside an interstitial Cu atom", "not_calculated": "The learned potential put this defect's forms, and any routes that it found, over 1 eV above another's."}], "result": {"in the perfect crystal": {"carried_in_r²SCAN_by": "Sn in place of Cu, with one Cu vacancy", "activation_energy_eV": {"r²SCAN": 1.68, "PBEsol": 1.77, "RPBE": 1.45}}, "along [-101]": {"carried_in_r²SCAN_by": "Sn in place of Cu, with one Cu vacancy", "activation_energy_eV": {"r²SCAN": 1.13, "PBEsol": 1.21, "RPBE": 1.0}}, "along [1-21]": {"carried_in_r²SCAN_by": "Sn in place of Cu, with one Cu vacancy", "activation_energy_eV": {"r²SCAN": 1.13, "PBEsol": 1.21, "RPBE": 1.0}}, "segregation_energy_eV_negative_if_bound": {"r²SCAN": -0.25, "PBEsol": -0.27, "RPBE": -0.28}, "easiest_top_over_the_lowest_state_in_the_perfect_crystal_eV": {"r²SCAN": 0.88, "PBEsol": 0.93, "RPBE": 0.72}, "easiest_direction_less_the_perfect_crystal_eV": {"r²SCAN": -0.55, "PBEsol": -0.57, "RPBE": -0.45}, "agreement": "The methods agree on the sign. In r²SCAN, PBEsol and RPBE the activation energy is lower along the interface. They span 0.12 eV, or 21% of the largest.", "with_the_segregation_energy_counted": {"about": "That difference plus the segregation energy is the change in the activation energy of the flux of Sn, while it's dilute and in equilibrium with the perfect crystal. A strongly bound one soon fills its sites, and then gains less.", "easiest_direction_less_the_perfect_crystal_eV": {"r²SCAN": -0.8, "PBEsol": -0.84, "RPBE": -0.73}, "agreement": "The methods agree on the sign. In r²SCAN, PBEsol and RPBE that flux has a lower activation energy along the interface. They span 0.11 eV, or 13% of the largest."}, "log10_rates": {"about": "The common logarithm of (kT/h) exp(−E/kT), per second, with that activation energy as E. The prefactor is assumed, and entropies and correlation are left out, so it may be off by a few powers of ten.", "at_100_C": {"easiest direction": {"r²SCAN": -2.4, "PBEsol": -3.5, "RPBE": -0.6, "spread": 2.9}, "perfect crystal": {"r²SCAN": -9.8, "PBEsol": -11.0, "RPBE": -6.7, "spread": 4.3}}, "at_400_C": {"easiest direction": {"r²SCAN": 4.7, "PBEsol": 4.1, "RPBE": 5.7, "spread": 1.6}, "perfect crystal": {"r²SCAN": 0.6, "PBEsol": -0.1, "RPBE": 2.3, "spread": 2.4}}}}, "structures": {"of": "Sn in place of Cu, with one Cu vacancy, at the interface, relaxed in r²SCAN", "cell_A": [[7.5846, 4.379, 0.0], [-7.5846, 4.379, 0.0], [0.0, 0.0, 23.9018]], "interface_at_z_A": 11.95, "symbols": "Ti Ti Ti Ti Ti Ti Ti Ti Ti Cu Cu Cu Cu Cu Cu Cu Cu Cu Cu Cu Cu Ti Ti Ti Ti Ti Ti Ti Ti Ti Ti Ti Ti Ti Ti Ti Ti Ti Ti Ti Ti Ti Ti Ti Ti Ti Ti Ti Cu Cu Cu Cu Cu Cu Cu Cu Cu Cu Cu Cu Cu Cu Cu Cu Cu Cu Cu Cu Cu Cu Cu Cu Cu Cu Cu Cu Cu Cu Cu Cu Cu Cu Cu Cu Cu Cu Cu Cu Cu Cu Cu Cu Cu Cu Cu Cu Cu Cu Cu Cu Cu Cu Cu Cu Cu Cu Cu Cu Cu Cu Cu Cu Cu Cu Cu Cu Cu Cu Sn", "lowest_form_A": [[1.73, 2.94, 19.98], [-0.8, 1.48, 19.98], [1.73, 0.02, 19.99], [-0.8, 7.32, 19.98], [-3.32, 5.86, 19.98], [-0.8, 4.4, 19.99], [4.26, 7.32, 19.98], [1.73, 5.86, 19.98], [4.26, 4.4, 19.99], [0.47, 2.21, 22.22], [1.73, 0.02, 22.43], [4.26, 0.02, 22.22], [3.0, 2.22, 22.22], [-2.05, 6.59, 22.22], [-0.8, 4.4, 22.43], [1.73, 4.4, 22.22], [0.47, 6.6, 22.22], [3.0, 6.59, 22.22], [4.26, 4.4, 22.43], [6.78, 4.4, 22.22], [5.52, 6.6, 22.22], [2.7, 1.36, 13.25], [0.11, -0.13, 13.23], [0.17, 2.77, 12.62], [1.71, 2.89, 15.27], [-0.72, 1.48, 15.27], [1.8, -0.08, 15.42], [2.6, 1.45, 17.75], [0.07, -0.0, 17.75], [0.07, 2.92, 17.71], [0.11, 5.69, 13.12], [-2.34, 4.26, 13.11], [-2.44, 7.28, 13.08], [-0.79, 7.2, 15.37], [-3.19, 5.8, 15.37], [-0.69, 4.22, 15.27], [0.05, 5.81, 17.74], [-2.43, 4.37, 17.75], [-2.47, 7.31, 17.78], [5.15, 5.78, 13.12], [2.65, 4.34, 13.12], [2.61, 7.28, 13.09], [4.26, 7.27, 15.35], [1.8, 5.84, 15.35], [4.33, 4.28, 15.35], [5.12, 5.82, 17.74], [2.61, 4.37, 17.74], [2.59, 7.3, 17.77], [1.71, 1.55, 0.48], [0.46, 3.71, 0.5], [-2.1, 3.71, 0.49], [-0.82, 1.54, 0.44], [2.95, 0.84, 2.53], [1.69, 3.03, 2.56], [-0.84, 3.03, 2.54], [0.42, 0.84, 2.53], [4.2, 0.15, 4.6], [2.93, 2.34, 4.61], [0.4, 2.34, 4.61], [1.67, 0.16, 4.59], [-2.14, 3.84, 6.66], [-0.9, 1.66, 6.67], [1.64, 1.65, 6.67], [0.39, 3.83, 6.71], [-0.88, 3.14, 8.78], [0.31, 0.97, 8.67], [2.92, 0.99, 8.7], [1.62, 3.13, 8.82], [4.12, 0.31, 10.85], [2.96, 2.62, 10.96], [-0.82, 5.93, 0.48], [-2.06, 8.09, 0.49], [-4.63, 8.09, 0.49], [-3.35, 5.91, 0.44], [0.43, 5.22, 2.54], [-0.84, 7.41, 2.55], [-3.37, 7.41, 2.54], [-2.1, 5.22, 2.53], [1.66, 4.53, 4.62], [0.41, 6.72, 4.6], [-2.12, 6.72, 4.6], [-0.86, 4.53, 4.61], [-4.68, 8.2, 6.68], [-3.4, 6.03, 6.66], [-0.87, 6.03, 6.66], [-2.15, 8.22, 6.67], [-3.42, 7.54, 8.75], [-2.15, 5.31, 8.71], [0.36, 5.35, 8.75], [-0.89, 7.54, 8.72], [-2.12, 6.77, 10.7], [-0.9, 4.64, 10.85], [1.53, 4.68, 10.86], [0.36, 6.89, 10.87], [4.23, 5.93, 0.48], [2.99, 8.09, 0.49], [0.42, 8.09, 0.48], [1.71, 5.91, 0.44], [5.48, 5.22, 2.54], [4.22, 7.41, 2.55], [1.69, 7.41, 2.53], [2.94, 5.22, 2.54], [6.72, 4.54, 4.6], [5.45, 6.72, 4.61], [2.93, 6.72, 4.6], [4.19, 4.53, 4.61], [0.38, 8.22, 6.64], [1.64, 6.03, 6.66], [4.16, 6.02, 6.67], [2.92, 8.22, 6.65], [1.63, 7.53, 8.7], [2.87, 5.3, 8.72], [5.4, 5.35, 8.76], [4.18, 7.53, 8.71], [2.94, 6.76, 10.7], [4.14, 4.68, 10.88], [6.51, 4.68, 10.92], [5.43, 6.93, 10.86], [1.51, 0.48, 10.88]], "top_of_the_easiest_route_A": [[1.73, 2.94, 19.98], [-0.8, 1.48, 19.98], [1.73, 0.02, 19.99], [-0.8, 7.32, 19.98], [-3.32, 5.86, 19.98], [-0.8, 4.4, 19.99], [4.26, 7.32, 19.98], [1.73, 5.86, 19.98], [4.26, 4.4, 19.99], [0.47, 2.21, 22.22], [1.73, 0.02, 22.43], [4.26, 0.02, 22.22], [3.0, 2.22, 22.22], [-2.05, 6.59, 22.22], [-0.8, 4.4, 22.43], [1.73, 4.4, 22.22], [0.47, 6.6, 22.22], [3.0, 6.59, 22.22], [4.26, 4.4, 22.43], [6.78, 4.4, 22.22], [5.52, 6.6, 22.22], [2.51, 1.48, 13.16], [0.1, -0.05, 13.1], [0.08, 3.17, 13.14], [1.73, 2.97, 15.37], [-0.74, 1.55, 15.27], [1.78, -0.02, 15.35], [2.56, 1.47, 17.76], [0.07, 0.03, 17.73], [0.05, 2.96, 17.76], [0.08, 5.9, 13.18], [-2.46, 4.38, 13.17], [-2.54, 7.2, 12.88], [-0.86, 7.34, 15.32], [-3.33, 5.91, 15.32], [-0.79, 4.44, 15.42], [0.05, 5.86, 17.76], [-2.47, 4.4, 17.75], [-2.49, 7.32, 17.73], [5.21, 5.8, 12.92], [2.66, 4.43, 13.13], [2.63, 7.33, 13.09], [4.29, 7.23, 15.3], [1.75, 5.89, 15.36], [4.36, 4.39, 15.27], [5.12, 5.84, 17.72], [2.62, 4.41, 17.74], [2.59, 7.34, 17.76], [1.72, 1.5, 0.48], [0.48, 3.66, 0.48], [-2.08, 3.67, 0.48], [-0.81, 1.48, 0.44], [2.98, 0.76, 2.53], [1.72, 2.94, 2.55], [-0.81, 2.94, 2.52], [0.44, 0.75, 2.53], [4.24, 0.04, 4.6], [2.98, 2.21, 4.61], [0.44, 2.21, 4.58], [1.71, 0.02, 4.58], [-2.09, 3.68, 6.63], [-0.84, 1.48, 6.66], [1.7, 1.48, 6.63], [0.44, 3.67, 6.64], [-0.85, 2.98, 8.66], [0.44, 0.65, 8.63], [2.96, 0.81, 8.72], [1.65, 2.95, 8.72], [1.98, 0.1, 10.88], [2.64, 2.6, 10.91], [-0.8, 5.88, 0.49], [-2.05, 8.04, 0.49], [-4.61, 8.04, 0.49], [-3.33, 5.87, 0.45], [0.46, 5.13, 2.53], [-0.81, 7.32, 2.56], [-3.34, 7.32, 2.55], [-2.08, 5.14, 2.54], [1.72, 4.39, 4.6], [0.46, 6.58, 4.59], [-2.08, 6.6, 4.63], [-0.82, 4.4, 4.58], [-4.6, 8.04, 6.71], [-3.35, 5.88, 6.69], [-0.82, 5.85, 6.65], [-2.08, 8.06, 6.76], [-3.33, 7.31, 8.92], [-2.1, 5.12, 8.72], [0.43, 5.16, 8.73], [-0.81, 7.25, 8.74], [-3.36, 5.23, 10.91], [-2.17, 3.12, 10.86], [1.4, 4.62, 10.91], [-1.01, 5.28, 10.94], [4.25, 5.88, 0.49], [3.01, 8.04, 0.48], [0.44, 8.04, 0.48], [1.73, 5.86, 0.44], [5.51, 5.13, 2.54], [4.25, 7.33, 2.55], [1.72, 7.31, 2.53], [2.99, 5.13, 2.55], [6.76, 4.4, 4.61], [5.5, 6.59, 4.6], [2.98, 6.59, 4.61], [4.24, 4.4, 4.65], [0.44, 8.02, 6.63], [1.72, 5.84, 6.66], [4.24, 5.86, 6.71], [2.96, 8.07, 6.64], [1.75, 7.32, 8.7], [2.94, 5.1, 8.76], [5.49, 5.16, 8.86], [4.22, 7.37, 8.69], [0.71, 6.92, 10.9], [4.06, 4.5, 10.9], [6.31, 3.82, 10.89], [3.14, 6.64, 10.75], [0.03, 1.8, 10.82]]}, "notes_on_the_results": {"doubts": ["For Sn in place of Cu, with one Cu vacancy, at the interface: its highest hop along [-101] moves 7 atoms at once, by 8.0 Å in all, in a cell only 8.8 Å wide, so its barrier may depend on that width.", "For Sn in place of Cu, with one Cu vacancy, at the interface: its highest hop along [1-21] moves 7 atoms at once, by 8.0 Å in all, in a cell only 8.8 Å wide, so its barrier may depend on that width."]}, "run_times": ["search for forms and paths on the learned potential PET-MAD, 15 runs (107 to 120 atoms): 2 to 6,841 s each on 8 vCPUs (AMD EPYC, Intel Xeon).", "search for forms and paths on the learned potential PET-MAD, 2 runs (119 to 121 atoms): 1,358 to 1,976 s each on 16 vCPUs (AMD EPYC).", "force constants on the learned potential PET-MAD, from which DFT's optimiser starts, 8 runs (119 to 120 atoms): 41 to 170 s each on 8 vCPUs (AMD EPYC).", "r²SCAN relaxations of forms, paths and saddles in the DFT code, 12 runs (119 to 120 atoms): 11 to 153 s each on one H100.", "r²SCAN single point, with a search for lower electronic states, in the DFT code, 11 runs (119 to 120 atoms): 54 to 89 s each on one H100.", "PBEsol stresses of the perfect crystal, for its lattice, in the DFT code (1 atoms): 4 s on 16 vCPUs (AMD EPYC).", "PBEsol single point, with a search for lower electronic states, in the DFT code, 5 runs (119 to 120 atoms): 23 to 33 s each on one H100.", "RPBE stresses of the perfect crystal, for its lattice, in the DFT code (1 atoms): 5 s on 16 vCPUs (AMD EPYC).", "RPBE single point, with a search for lower electronic states, in the DFT code, 5 runs (119 to 120 atoms): 26 to 33 s each on one H100.", "r²SCAN single point, with a search for lower electronic states, in the DFT code, 2 runs (108 to 120 atoms): 31 to 58 s each on one H200.", "PBEsol single point, with a search for lower electronic states, in the DFT code (120 atoms): 21 s on one H200.", "RPBE single point, with a search for lower electronic states, in the DFT code (120 atoms): 23 s on one H200.", "r²SCAN relaxations of forms, paths and saddles in the DFT code, 5 runs (107 to 108 atoms): 99 to 197 s each on 8 vCPUs (AMD EPYC).", "PBEsol single point, with a search for lower electronic states, in the DFT code, 4 runs (107 to 108 atoms): 311 to 409 s each on 8 vCPUs (AMD EPYC).", "RPBE single point, with a search for lower electronic states, in the DFT code, 4 runs (107 to 108 atoms): 330 to 417 s each on 8 vCPUs (AMD EPYC).", "r²SCAN single point, with a search for lower electronic states, in the DFT code, 5 runs (107 to 108 atoms): 323 to 605 s each on 16 vCPUs (AMD EPYC)."]}